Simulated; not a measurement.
{"formula": "Y3CuSe6", "space_group": "P2_1/m", "property": "Bader charges", "method": {"name": "r²SCAN, with Bader's analysis of the density", "program": "our DFT code", "known_error": "In our tests on over 100 crystals, our DFT code's and VASP's mean charges of an element differed by 0.01 e in the median, and by about 0.3 e at most, in perchlorates, where our DFT code's match a calculation with all the electrons."}, "notes": ["Sites are numbered by element in the order of the structure's list, and are given only where an element's atoms differ by 0.05 e or more.", "A Bader charge is not an oxidation state: in a salt it's usually smaller, and in an alloy it also counts how the atoms share the space.", "Our own script averages the atoms' charges, and gives any maximum of the density on a bond between two like atoms of a non-metal or metalloid to those atoms.", "The remaining notes are on the crystal's structure and ground state.", "r²SCAN puts Cu's and Ag's filled d levels too high, so such a compound's gap is typically 0.6 to 1.1 eV too narrow, and can close."], "values": {"mean_charges_e": {"Y": 1.95, "Cu": 0.3, "Se": -1.03}, "charges_of_unlike_sites_e": {"Se1": -1.26, "Se2": -1.26, "Se3": -1.15, "Se4": -1.16, "Se5": -0.78, "Se6": -1.02, "Se7": -0.79}, "mean_basin_volumes_Å3": {"Y": 15.1, "Cu": 13.6, "Se": 28.9}}, "structure": {"cell": {"a": 7.098, "b": 16.886, "c": 7.752, "beta": 90.57}, "sites": [["Y", "2e", 0.2336, 0.25, 0.0572], ["Y", "2e", 0.7623, 0.25, 0.5566], ["Y", "4f", 0.2544, 0.0876, 0.4423], ["Y", "4f", 0.2706, 0.5919, 0.0574], ["Cu", "4f", 0.1076, 0.0294, 0.7981], ["Se", "2e", 0.1128, 0.25, 0.399], ["Se", "2e", 0.8768, 0.25, 0.9015], ["Se", "4f", 0.1055, 0.083, 0.0936], ["Se", "4f", 0.1159, 0.5815, 0.4025], ["Se", "4f", 0.4223, 0.1761, 0.7468], ["Se", "4f", 0.4322, 0, 0.7489], ["Se", "4f", 0.4327, 0.6751, 0.7492]], "relaxed_in": "r²SCAN", "starting_structure": "a guess, made by putting other elements into another crystal's structure, and relaxing or resizing it with learned potentials"}, "ground_state": {"method": "r²SCAN", "program": "our DFT code", "energy_above_hull_meV_per_atom": 22, "magnetic_order": "none"}, "run_times": {"this_property": ["Our DFT code, r²SCAN single point with Bader charges (40 atoms, 48 k-points): 85 s on 16 vCPUs (Intel Xeon)."]}}